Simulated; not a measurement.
{"formula": "Y2CuP2O", "space_group": "C2/m", "property": "elastic stiffness", "method": {"name": "r²SCAN, from the stresses under strains of about 1% with the atoms relaxed, at 0 K", "program": "dft", "known_error": "In our tests of r²SCAN on semiconductors and insulators without moments, the bulk modulus was typically 6% from the measured one (167 crystals), and the shear modulus 4%, mostly too high (57). The strained cells have tetrahedra with Blöchl's correction."}, "notes": ["The constants are the independent ones, in Voigt's notation, with x along a and y in the plane of a and b.", "The first three moduli are a polycrystal's, as Hill's means of Reuss's and Voigt's bounds, and they give the sound speeds and the Debye temperature. The hydrostatic bulk modulus is a single crystal's, in the limit of zero pressure. The minimum conductivity is Cahill's estimate of what vibrations alone would carry in the same solid fully disordered, at high temperature, and isn't the crystal's.", "An elastically stable crystal can still have unstable vibrations.", "The remaining notes are on the crystal's structure and ground state.", "r²SCAN puts Cu's and Ag's filled d levels too high, so such a compound's gap is typically 0.6 to 1.1 eV too narrow, and can close."], "caution": "The crystal's structure or ground state is in some doubt; see the notes after the results.", "structure": {"cell": {"a": 14.441, "b": 3.992, "c": 10.129, "beta": 134.25}, "sites": [["Y", "4i", 0.1234, 0, 0.4422], ["Y", "4i", 0.175, 0, 0.1419], ["Cu", "4i", 0.3578, 0, 0.1116], ["P", "4i", 0.1497, 0, 0.7684], ["P", "4i", 0.4725, 0, 0.8656], ["O", "4i", 0.2848, 0, 0.439]], "relaxed_in": "r²SCAN", "starting_structure": "a guess, made by putting other elements into a known structure and scaling its cell"}, "values": {"bulk_modulus_GPa": 103, "shear_modulus_GPa": 48.9, "young_modulus_GPa": 127, "poisson_ratio": 0.3, "elastically_stable": true, "elastic_constants_GPa": {"C11": 227, "C12": 78.0, "C13": 43.0, "C22": 205, "C23": 75.9, "C33": 140, "C44": 38.1, "C55": 37.4, "C66": 68.6, "C15": 4.1, "C25": 0.2, "C35": 10.4, "C46": -22.7}, "density_g_per_cm3": 5.07, "hydrostatic_bulk_modulus_GPa": 99.5, "bulk_modulus_bounds_GPa": [99.5, 107], "shear_modulus_bounds_GPa": [43.9, 53.8], "universal_anisotropy_index": 1.2, "bulk_over_shear_modulus": 2.12, "young_moduli_along_x_y_z_GPa": [195, 149, 108], "linear_compressibilities_along_x_y_z_per_TPa": [2.79, 1.8, 5.46], "longitudinal_sound_speed_km_per_s": 5.77, "transverse_sound_speed_km_per_s": 3.1, "mean_sound_speed_km_per_s": 3.47, "debye_temperature_K": 398, "minimum_lattice_thermal_conductivity_W_per_m_K": 0.99}, "ground_state": {"method": "r²SCAN", "program": "dft", "energy_above_hull_meV_per_atom": 34, "magnetic_order": "none"}, "notes_on_the_results": {"notes": ["The remaining notes are on the crystal's structure and ground state.", "The crystal's relaxation moved far from the starting structure."]}, "run_times": {"this_property": ["r²SCAN relaxation in a fixed cell for the elastic constants, 8 runs (12 atoms, 15×15×15 k-mesh): from 88 s (5 steps) to 3.1 min (6 steps) on 16 vCPUs (AMD EPYC), summing to 16 min."]}}